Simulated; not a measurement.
{"formula": "Y2Ni2Te", "space_group": "P-6m2", "property": "plasma frequency and Fermi velocity", "method": {"name": "r²SCAN", "program": "The DFT code and BoltzTraP2 26.3.1", "known_error": "In our tests on 28 metals, its plasma frequencies missed the measured ones by 13% in the median and were mostly too high, most of all in the magnets Fe and FeSn, at 1.7 and 2.6 times the measured."}, "notes": ["BoltzTraP2 interpolated the bands from 392 irreducible k-points. The sums over the Fermi surface are at 300 K, without spin–orbit coupling. The plasma frequency is Drude's, unscreened. All electrons are taken to have one mean free path λ, which isn't calculated. Correlations that make electrons heavier are left out.", "These are the figures of the magnetic order that is given, and can change much with that order."], "caution": "The crystal's structure or ground state is in some doubt; see the notes after the results.", "structure": {"cell": {"a": 4.003, "c": 7.993}, "sites": [["Y", "2g", 0, 0, 0.2301], ["Ni", "1c", "1/3", "2/3", 0], ["Ni", "1e", "2/3", "1/3", 0], ["Te", "1d", "1/3", "2/3", 0.5]], "relaxed_in": "r²SCAN", "starting_structure": "a guess, made by putting other elements into another crystal's structure, and relaxing or resizing it with learned potentials"}, "values": {"plasma_frequency_eV": 2.94, "rms_fermi_velocity_1e5_m_per_s": 2.78, "resistivity_times_mean_free_path_1e-16_ohm_m2": 19.9, "lowest_plasma_frequency_eV": 1.15, "highest_plasma_frequency_eV": 3.5, "resistivity_times_mean_free_path_along_best_axis_1e-16_ohm_m2": 14.2, "resistivity_times_mean_free_path_along_worst_axis_1e-16_ohm_m2": 98.1, "spin_polarisation_of_current_percent": 21}, "ground_state": {"method": "r²SCAN", "program": "dft", "energy_above_hull_meV_per_atom": 15, "magnetic_order": "ferromagnetic", "kind_of_order_is_decided_in_this_method": false}, "notes_on_the_results": {"notes": ["The plasma frequency is 3.50 eV in the ab plane and 1.15 along c, with a root mean square of 2.94.", "The resistivity times λ is 14.2 × 10⁻¹⁶ Ω m² in the ab plane and 98.1 along c, with a harmonic mean of 19.9.", "The mean plasma frequency is 2.28 eV for the majority spin and 1.85 eV for the minority spin, which add in squares. In these sums the two spins have 0.44 and 0.51 states per eV and atom, with root-mean-square velocities of 3.17 and 2.39 × 10⁵ m/s. With one relaxation time, the current's spin polarisation is 21%, in favour of the majority spin.", "The remaining notes are on the crystal's structure and ground state.", "The magnetic order is undecided, since the lowest states are too close to rank with confidence. DFT often gives a metal weak moments that the real one lacks, so this one's may not be real."]}, "run_times": {"this_property": ["r²SCAN single point with band energies (5 atoms, 1,152 k-points, bands at 76 k-points, spin-polarised): 47 s on 4 vCPUs (AMD EPYC).", "r²SCAN single point with band energies, 4 runs (5 atoms, 1,152 k-points, spin-polarised): from 19 s (bands at 150 k-points) to 22 s (bands at 320 k-points) on 16 vCPUs (AMD EPYC), summing to 84 s.", "BoltzTraP2, band interpolation and Boltzmann transport, 3 runs (5 atoms, 6 bands): from 5 s (76 irreducible k-points) to 8 s (392 irreducible k-points) on 4 vCPUs (AMD EPYC), summing to 19 s.", "Together these used 27 vCPU-minutes."]}}